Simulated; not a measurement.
{"property": "segregation of a dopant, solute or vacancy to a planar fault", "host": "Ir", "host_structure": "fcc", "fault": "top of the slip by 1/6[1 1 -2] on (1 1 1)", "guest": "Co on a site of Ir", "series": ["Guests on sites of Ir at the top of the slip by 1/6[1 1 -2] on (1 1 1) in fcc Ir"], "definition": "A segregation energy is that of the cell with the guest at a site, less that with it at the reference, 10.0 Å from the fault's middle. A negative one means that the fault binds the guest. The crystal has slipped by 0.58 of the vector, where its energy is highest, so a negative one lowers the barrier to slip.", "method": "r²SCAN, with plane waves and PAW, in a fixed periodic cell of 120 sites, in which the faults lie 22 Å apart and the guest 9.4 Å from its images. The learned potential PET-MAD, which knows no charge, relaxed 15 starts, with the guest or its neighbours pushed off each site. r²SCAN relaxed every atom, from each ideal site, keeping each start's symmetry, with each atomic plane's centre held sideways. The plane waves faded out smoothly about a cutoff of 570 eV, with Gaussian smearing of 0.2 eV, and energies are taken to zero width. It was relaxed on 4×4×1 k-points, and its energy is on 7×7×2. The DFT code's search for lower electronic states ran on each final structure, on the coarser mesh, and included magnetic ones. PBEsol and RPBE repeated the main sites as single points on r²SCAN's structures, at 390 and 390 eV. The structures were scaled by 0.996 for PBEsol and 1.011 for RPBE, which brings the pure host to that functional's own volume. There is no spin–orbit coupling, and no vibration or temperature. Neighbours are listed out to 3.32 Å, or to 1.22 times the nearest one's distance if that is more.", "known_errors": "These segregation energies haven't been checked against measurements. Wider or longer cells, or denser k-meshes, moved the energies of ten substitutional solutes in nonmagnetic elemental metals by 0.005 eV (5%) on average, and at most by 0.02. Larger cells weren't tried in compounds. A search with three times the starts and no symmetry changed one of 13 cases drawn at random, none of them an interstitial, by over 0.01 eV. That was Ni in TiN, by 0.06, which can leave its site in several directions. A metal's expansion is an estimate, corrected by the finer mesh's stress and a guessed stiffness, and can differ by 0.05 Å from its relaxed structure's.", "doubts": ["Some of these results are doubtful; see the notes after them."], "segregation_energy_on_the_site_nearest_the_fault's_middle_eV": {"r2SCAN": -0.018, "PBEsol": -0.063, "RPBE": -0.051}, "agreement": "The methods agree on the sign. They span 0.045, or 102% of their mean size.", "lowest_site_near_the_fault": {"height_ang": -3.37, "segregation_energy_eV": {"r2SCAN": -0.048, "PBEsol": -0.017, "RPBE": -0.026}}, "sites": [{"height_ang": -1.16, "segregation_energy_eV": {"r2SCAN": -0.018, "PBEsol": -0.063, "RPBE": -0.051}, "r2SCAN": {"without_the_guest": {"neighbours_ang": "2 Ir at 2.695, 3 Ir at 2.707, 6 Ir at 2.719, 1 Ir at 3.220", "bader_charge_e": -0.02}, "neighbours_ang": "2 Ir at 2.670, 2 Ir at 2.678, 2 Ir at 2.689, 2 Ir at 2.696, 1 Ir at 2.700, 2 Ir at 2.716, 1 Ir at 3.208", "move_off_the_site_ang": 0.01, "bader_charge_e": 0.59, "moment_muB": 1.97, "segregation_on_the_coarser_mesh_eV": 0.004}}, {"height_ang": -3.37, "segregation_energy_eV": {"r2SCAN": -0.048, "PBEsol": -0.017, "RPBE": -0.026}, "r2SCAN": {"without_the_guest": {"neighbours_ang": "3 Ir at 2.707, 9 Ir at 2.718", "bader_charge_e": 0.02}, "neighbours_ang": "2 Ir at 2.679, 1 Ir at 2.685, 6 Ir at 2.696, 3 Ir at 2.702", "move_off_the_site_ang": 0.0, "bader_charge_e": 0.63, "moment_muB": 2.02, "segregation_on_the_coarser_mesh_eV": -0.044}}, {"height_ang": -5.58, "segregation_energy_eV": {"r2SCAN": 0.03}, "r2SCAN": {"without_the_guest": {"neighbours_ang": "12 Ir at 2.718", "bader_charge_e": 0.0}, "neighbours_ang": "10 Ir at 2.698, 2 Ir at 2.702", "move_off_the_site_ang": 0.0, "bader_charge_e": 0.61, "moment_muB": 1.97, "segregation_on_the_coarser_mesh_eV": 0.035}}, {"height_ang": -7.8, "segregation_energy_eV": {"r2SCAN": 0.01}, "r2SCAN": {"without_the_guest": {"neighbours_ang": "12 Ir at 2.719", "bader_charge_e": 0.0}, "neighbours_ang": "10 Ir at 2.699, 2 Ir at 2.704", "move_off_the_site_ang": 0.0, "bader_charge_e": 0.61, "moment_muB": 1.98, "segregation_on_the_coarser_mesh_eV": 0.009}}, {"height_ang": -10.02, "role": "the reference", "stands_at_eV": 0.0, "r2SCAN": {"without_the_guest": {"neighbours_ang": "12 Ir at 2.719", "bader_charge_e": 0.0}, "neighbours_ang": "10 Ir at 2.699, 2 Ir at 2.702", "move_off_the_site_ang": 0.0, "bader_charge_e": 0.62, "moment_muB": 1.98}}], "change_in_the_fault's_energy_for_each_percent_of_those_sites_mJ_per_m2": {"about": "It's an estimate for dilute guests spread at random, with no segregation. One part sums the energies on the 6 atomic planes of Ir nearest the fault, and is uncertain by about 1.5, from the reference alone. The other is from the fault's own stress, as each per cent changes the lattice by −0.055%, taken as alike along all axes.", "r2SCAN": -1.7, "its_parts": {"from_the_sites": -1.8, "from_the_lattice": 0.0}}, "relaxation_volume_at_the_reference_from_the_cell's_pressure_r2SCAN_ang3": -2.4, "clean_fault_r2SCAN": {"energy_mJ_per_m2": 730, "expansion_along_the_normal_ang": 0.07, "volume_for_each_site_ang3": 14.26}, "perfect_crystal_r2SCAN": {"space_group": "Fm-3m (225)", "unstrained_cell_to_which_the_indices_refer": {"a_ang": 3.845, "b_ang": 3.845, "c_ang": 3.845, "alpha": 90.0, "beta": 90.0, "gamma": 90.0}, "bulk_modulus_at_fixed_shape_and_sites_GPa": 377}, "structures_r2SCAN": {"about": "The atoms are those nearest the guest, in Å from it, with z along the fault's normal.", "cell_ang": [[8.157, -4.709, 0.0], [0.0, 9.419, 0.0], [-0.571, 1.24, 22.269]], "at_a_height_of_-1.16_ang": ["Co 0.000 0.000 0.000", "Ir -0.572 1.235 2.297", "Ir 0.783 -1.114 2.297", "Ir -0.008 1.551 -2.183", "Ir 1.339 -0.782 -2.183", "Ir 1.339 2.331 0.008", "Ir 2.689 -0.006 0.008", "Ir -1.348 -2.334 -0.002", "Ir -2.696 -0.001 -0.003", "Ir -1.356 -0.783 -2.200", "Ir -1.372 2.344 -0.008", "Ir 1.345 -2.361 -0.008", "Ir -1.930 -1.114 2.307", "Ir 2.135 1.232 2.317", "Ir 2.703 1.560 -2.190", "Ir -0.005 -3.136 -2.196", "Ir -2.718 1.563 -2.196", "Ir -0.578 -3.473 2.317", "Ir -3.297 1.237 2.317", "Ir 0.782 3.591 2.318", "Ir 3.500 -1.119 2.319", "Ir -0.577 -0.333 4.510", "Ir 1.353 0.781 -4.415", "Ir -1.365 0.781 -4.416", "Ir -0.006 -1.572 -4.416", "Ir -1.936 3.587 2.318", "Ir 2.139 -3.471 2.317", "Ir 4.069 -0.790 -2.197", "Ir -1.363 3.921 -2.200", "Ir 2.714 -3.141 -2.201"], "at_the_reference": ["Co 0.000 0.000 0.000", "Ir 1.348 2.336 0.000", "Ir 2.698 0.000 0.000", "Ir -1.349 -2.336 0.000", "Ir 1.349 -2.337 0.001", "Ir -2.699 0.000 0.000", "Ir -1.350 2.337 0.000", "Ir 1.350 -0.779 -2.206", "Ir -0.001 -1.560 2.205", "Ir -1.350 0.779 2.206", "Ir 0.000 1.559 -2.205", "Ir 1.351 0.780 2.206", "Ir -1.351 -0.780 -2.206", "Ir 2.711 -1.566 2.211", "Ir 2.711 1.565 -2.211", "Ir -2.712 -1.566 2.210", "Ir 0.000 -3.131 -2.211", "Ir -2.711 1.565 -2.211", "Ir 0.000 3.131 2.210", "Ir 1.358 0.784 -4.435", "Ir 0.000 -1.568 -4.435", "Ir -1.359 0.784 -4.435", "Ir 0.000 1.568 4.436", "Ir 2.720 3.137 2.215", "Ir -1.358 -0.784 4.436", "Ir -4.076 0.788 2.214", "Ir 4.076 -0.787 -2.216", "Ir -2.720 -3.137 -2.216", "Ir -1.357 3.924 -2.215", "Ir 1.356 -3.925 2.215"]}, "notes_on_the_results": {"doubts": ["In PBEsol the largest moments at the main sites are 1.15, 1.18 and 1.26 μB, unlike r²SCAN's, so its energies are of another magnetic state."]}, "run_times": ["r²SCAN relaxation of the perfect crystal, in the DFT code (1 atoms): 14 s on 8 vCPUs (AMD EPYC).", "r²SCAN single points of the perfect crystal, in the DFT code (10 atoms): 239 s on 8 vCPUs (AMD EPYC).", "r²SCAN relaxations and single points along a slip, in the DFT code, 2 runs (10 atoms): 245 to 1,993 s each on 16 vCPUs (AMD EPYC).", "a search of a guest's sites and forms on the learned potential PET-MAD (120 atoms): 39 s on 16 vCPUs (Intel Xeon).", "r²SCAN runs of the wide cell without a guest, in the DFT code, 2 runs (120 atoms): 338 to 1,418 s each on 16 vCPUs (AMD EPYC).", "r²SCAN relaxation and single point of a guest at one site, in the DFT code, 5 runs (120 atoms): 1,810 to 5,330 s each on 32 vCPUs (AMD EPYC, Intel Xeon).", "PBEsol search for the perfect crystal's volume, in the DFT code (1 atoms): 5 s on 8 vCPUs (AMD EPYC).", "PBEsol single points on r²SCAN's structures, in the DFT code, 3 runs (120 atoms): 735 to 1,363 s each on 32 vCPUs (AMD EPYC 9755, Intel Xeon).", "RPBE search for the perfect crystal's volume, in the DFT code (1 atoms): 4 s on 8 vCPUs (AMD EPYC).", "RPBE single points on r²SCAN's structures, in the DFT code, 3 runs (120 atoms): 1,193 to 1,299 s each on 32 vCPUs (AMD EPYC 9755)."]}